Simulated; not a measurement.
{"reaction": "SiH2IN(CH3)2 + HI → SiHI2N(CH3)2 + H2", "what": "Protolysis in the gas: the I of HI takes the place of H on Si, and that leaves with its H.", "about": "One reaction of two uncharged molecules in the gas. The first is a precursor for atomic layer or chemical vapour deposition, a fragment of one or the product of its earlier exchanges, and the other a co-reactant, etchant, by-product or radical that it may meet. Such reactions run where doses overlap, and are only analogues of those on a surface. The reaction was listed by rule, so the same pair may react faster in another way, and its molecules may never have been made. Each is taken as a monomer, though some, such as BH3 and many of Al's, dimerise. Formulas show which atoms are joined, and no multiple bonds.", "method": {"program": "PySCF 2.15.1, in Gaussian basis sets with density fitting. Elements beyond Kr have scalar-relativistic core potentials, and lighter ones no relativity.", "search": "The learned potential OrbMol-v2 searched each molecule's shapes, conformers and spins. It sought the path from random guesses with the bonds half made, and by drawing the free molecules together, and followed each saddle down on both sides. Isomers of one complex are taken to interconvert freely.", "structures": "The lowest few forms of each molecule and the lowest path's saddles were relaxed in ωB97X-D3(BJ), in def2-TZVP with def2-SVP on C and H. So were that path's intermediates, and the reactants' complex and the deepest one where the potential binds them by over 34 kJ/mol, in one whole spin. That functional also gave the harmonic vibrations (by finite differences), the dipoles, the Mayer bond orders and the Hirshfeld charges, whose free atoms are spherical, spin-restricted Hartree–Fock ones.", "energies": "Single points on those structures in def2-TZVPD, with no counterpoise correction. ωB97M-V is the main method, and each molecule has the spin that is lowest in it. Open shells are unrestricted, and so is a singlet saddle, pair's complex or molecule with a partly filled d shell, where ωB97X-D3(BJ) finds that lower. Those states were tested for stability only in that functional, from which the others start. The d⁰ molecules of Cr, Ru and Os were tested too, unless a doubt says otherwise, but are taken as open shells only where all four functionals prefer that by 8 kJ/mol or more, since exact exchange favours it. Other singlet molecules are restricted and untested. r²SCAN has no exact exchange, and usually puts barriers too low. Spin–orbit coupling is left out, but for the levels of free O, OH and halogen atoms, which are from separate first-order PBE0 runs in our DFT code.", "CCSD(T)": "On restricted Hartree–Fock orbitals with a frozen core, in def2-TZVPP, plus MP2's change on going to def2-QZVPP. It isn't extrapolated to a complete basis. Transition metals' outer s and p shells, and the d shells of Ga to Br and In to I, are correlated in these valence bases with no counterpoise correction, which overbinds their saddles and complexes (by up to 26 kJ/mol, or 39%, in a few tests in MP2).", "thermal_terms": "Ideal gases at 1 bar, of rigid rotors with unscaled harmonic vibrations, each in one conformer. The entropy of modes under about 100 cm⁻¹ is damped by Grimme's formula. All the methods share these terms.", "rates": "Transition-state theory from the free reactants over each saddle, with Eckart's tunnelling. That is in series with their meeting, as hard spheres 5 Å across, and with the products' parting, by detailed balance with such a meeting (or for a single product, with its falling apart at kT/h). They're forward rates, in the limit of high pressure, with any complex in a steady state. An error of 10 kJ/mol changes one eightfold at 300 °C. The shared entropies' error can be tenfold too, and isn't in the spread."}, "known_errors": ["Against measurements on small molecules, ωB97M-V missed three of our five marks. Its reaction enthalpies are off by 7 kJ/mol on average (8%) in 27 cases with no transition metal, which passed, and by 20 (24%) in 14 with one, which missed. Its 16 rates of abstraction are off threefold on average, which passed. Its 12 other rates are off twentyfold, and their changes between like cases by 106%, which missed. The worst are its only two of transition metals: Ti(NMe2)4 with NH3 is ten million times too slow, for no known reason, and Fe(CO)4 with H2, which changes spin, 20,000 times too fast. Its 20 activation energies are off by 7 kJ/mol (42%), which missed. In that order CCSD(T), which lacks that Ti case, is off by 6%, 16%, elevenfold, eightfold and 21%. Four more cases have no calculated rate. Nearly all the rates are of silanes and germanes, and none is of Mo, W, Ru, Rh or Ir, nor of an exchange between centres, a silylation, an addition to an oxo or a transfer of O.", "In 47 random cases with a rate, most of them small, a separate search from other random starts gave one over ten times higher in 1 (2%), by 300,000 times, and over ten times lower in 2.", "DFT refines only the potential's lowest saddle for a stage, unless that fails. "], "molecules": {"SiH2IN(CH3)2": {"spin": "singlet", "reacting_bonds": ["Si–H 1.48 Å, order 0.95"], "charges_e": ["Si +0.32"], "dipole_D": 2.3, "symmetry_number": 1}, "HI": {"spin": "singlet", "reacting_bonds": ["H–I 1.61 Å, order 0.99"], "dipole_D": 0.51, "symmetry_number": 1}, "SiHI2N(CH3)2": {"spin": "singlet", "reacting_bonds": ["Si–I 2.41 Å, order 1.16"], "charges_e": ["Si +0.29"], "dipole_D": 2.42, "symmetry_number": 1}, "H2": {"spin": "singlet", "reacting_bonds": ["H–H 0.76 Å, order 1.00"], "dipole_D": 0.0, "symmetry_number": 2}}, "reaction_enthalpy_at_298_K_kJ_mol": {"ωB97M-V": -66.0, "PW6B95-D3(BJ)": -71.5, "PBE0-D3(BJ)": -71.0, "r²SCAN-D4": -71.3, "CCSD(T)": -69.1, "range": "5.5 kJ/mol, 8% of their mean size", "signs": "agree"}, "of_which_zero_point_kJ_mol": -6.9, "reaction_entropy_at_298_K_J_mol_K": -22.8, "ωB97M-V_reaction_free_energy_at_1_bar_kJ_mol": {"100 °C": -57.3, "200 °C": -55.0, "300 °C": -52.9, "400 °C": -50.9}, "paths": [{"whole_spin": "singlet", "tries": 176, "path": "The lowest found. A lower one may exist.", "stages": [{"saddle_between": "the reactants' complex and the products' complex, by descents on the potential, whose saddle is like this one", "imaginary_mode_cm-1": "516i", "enthalpy_over_the_free_reactants_at_298_K_kJ_mol": {"ωB97M-V": 132.6, "PW6B95-D3(BJ)": 117.9, "PBE0-D3(BJ)": 109.4, "r²SCAN-D4": 110.5, "CCSD(T)": 134.1, "range": "24.7 kJ/mol, 20% of their mean size", "signs": "agree"}, "of_which_zero_point_kJ_mol": 4.3, "entropy_at_298_K_J_mol_K": -140.2, "parting": ["Si–H 1.76 Å, order 0.34", "H–I 2.16 Å, order 0.20"], "forming": ["Si–I 2.91 Å, order 0.60", "H–H 0.86 Å, order 0.53"], "other_bonds_between_the_two": ["Si–H 1.85 Å, order 0.21"], "charge_on_the_first_reactants_atoms_e": 0.26, "structure_Å": "C 0.00 0.00 0.00; H 0.63 0.21 0.88; H 0.38 -0.90 -0.50; H 0.09 0.84 -0.70; N -1.39 -0.20 0.40; C -1.56 -1.32 1.33; H -2.63 -1.47 1.55; H -1.17 -2.23 0.86; H -1.04 -1.14 2.28; Si -2.61 0.92 0.19; H -4.03 0.56 0.22; H -2.42 2.64 0.48; I -2.29 1.77 -2.10; I -3.00 1.25 3.06; H -2.58 2.41 1.28"}]}], "rates": {"°C": [100, 200, 300, 400], "log10_rate_constant_cm3_per_molecule_and_s": {"ωB97M-V": [-32.2, -28.1, -25.4, -23.5], "PW6B95-D3(BJ)": [-30.2, -26.5, -24.1, -22.4], "PBE0-D3(BJ)": [-29.0, -25.6, -23.3, -21.7], "r²SCAN-D4": [-29.1, -25.7, -23.4, -21.8], "CCSD(T)": [-32.4, -28.3, -25.6, -23.6], "range": [3.4, 2.7, 2.3, 1.9]}, "ωB97M-V_log10_chance_per_collision": [-22.6, -18.6, -15.9, -14.0], "ωB97M-V_limited_at_300_°C_by": "a saddle", "ωB97M-V_tunnelling_factor_at_the_highest_saddle": [1.2, 1.1, 1.1, 1.1]}, "run_times": ["search over shapes, conformers and spins, with the learned potential OrbMol-v2, 4 runs (2 to 13 atoms): 7 to 38 s each on 4 vCPUs (AMD EPYC, Intel Xeon).", "ωB97X-D3(BJ) relaxations and vibrations, and single points in four functionals, in PySCF, 2 runs (13 atoms): 322 to 608 s each on 8 vCPUs (AMD EPYC, Intel Xeon).", "ωB97X-D3(BJ) relaxations and vibrations, and single points in four functionals, in PySCF, 2 runs (2 atoms): 8 to 11 s each on 4 vCPUs (AMD EPYC).", "search for a reaction's path, with the learned potential OrbMol-v2, 2 runs (15 atoms): 384 to 488 s each on 16 vCPUs (AMD EPYC).", "ωB97X-D3(BJ) saddle search and vibrations, and single points in four functionals, in PySCF (15 atoms): 1,088 s on 8 vCPUs (AMD EPYC).", "CCSD(T) in a triple-zeta basis, and MP2 in that and a quadruple-zeta one, in PySCF (15 atoms): 1,778 s on 32 vCPUs (AMD EPYC).", "CCSD(T) in a triple-zeta basis, and MP2 in that and a quadruple-zeta one, in PySCF, 2 runs (13 atoms): 914 to 1,818 s each on 16 vCPUs (AMD EPYC, Intel Xeon).", "CCSD(T) in a triple-zeta basis, and MP2 in that and a quadruple-zeta one, in PySCF, 2 runs (2 atoms): 4 to 5 s each on 4 vCPUs (AMD EPYC)."]}